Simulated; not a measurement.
{"formula": "V4CrFe", "space_group": "C2/m", "property": "altermagnetism and spin splitting", "method": {"name": "r²SCAN", "program": "dft", "known_error": "Its classing of a given order agreed with a second analysis for all 137 antiferromagnets in our tests, so it is as sure as the calculated order and structure."}, "notes": ["In the calculated order, spins are opposed in all of the Cr–V2 pairs at 2.50 Å and in all of the Fe–V2 pairs at 2.51 Å. An element's sites are numbered as they come in the structure. The real crystal's pattern can be another.", "The remaining notes are on the crystal's structure and ground state.", "r²SCAN can give a metal moments that are too large, or that the real one lacks, and can choose the wrong order."], "caution": "The crystal's structure or ground state is in some doubt; see the notes after the results.", "structure": {"cell": {"a": 9.303, "b": 2.923, "c": 5.802, "beta": 108.2}, "sites": [["V", "4i", 0.3368, 0, 0.6692], ["V", "4i", 0.3389, 0, 0.1683], ["Cr", "2a", 0, 0, 0], ["Fe", "2c", 0, 0, 0.5]], "relaxed_in": "r²SCAN", "starting_structure": "a guess, made by putting other elements into another crystal's structure, and relaxing or resizing it with learned potentials"}, "values": {"is_altermagnet": false, "largest_spin_moment_within_a_sphere_μB": 1.57}, "ground_state": {"method": "r²SCAN", "program": "dft", "energy_above_hull_meV_per_atom": 0, "magnetic_order": "antiferromagnetic", "kind_of_order_is_decided_in_this_method": false}, "notes_on_the_results": {"notes": ["It isn't an altermagnet, since a translation takes one spin's atoms to the other's, which makes the two spins' bands the same at every k-point. None of the orders that were searched is one.", "The remaining notes are on the crystal's structure and ground state.", "The magnetic order is undecided, since the lowest states are too close to rank with confidence."]}}